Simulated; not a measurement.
{"material": "I-42d AgAlTe₂(101) on R-3m GeSb₂Te₄(0001)", "family": "junctions of semiconductors and insulators", "design": {"substrate": "GeSb2Te4", "film": "AgAlTe2", "fit": 1}, "method": "One abrupt interface between two stoichiometric slabs in vacuum, at 0 K, with the film strained to the substrate. Indices are on the axes of each space group's standard setting. Each crystal was relaxed beforehand in r²SCAN+rVV10 in VASP. The learned potential PET-MAD ranked its faces and endings, and with D3 chose the arrangement, and but for magnetic metals and some other magnets set the film's thinning and inner displacements and each slab's far face, which DFT holds as they are. r²SCAN+rVV10 in our DFT code (PAW, 480 eV, dipole correction) relaxed up to 6 Å on each side of the interface, and the same atoms of each slab alone, for up to three pairs of endings. The values are those of the pair with the highest work of separation less the cost of its two cuts, which is the potential's less what the bare slabs gain in DFT. Band edges are those of the unstrained bulk crystals in HSE06, plus any spin–orbit shift, lined up by the atoms' potentials in each slab's middle, and followed to the interface along any field there. The spin–orbit shifts of GeSb₂Te₄ are HSE06's own, on that build. They're how far the whole zone's edges move, against the mean potential, when the coupling is turned on. The spin–orbit shifts of AgAlTe₂ are from r²SCAN in VASP.", "check_against_measurements": {"summary": "The valence offsets were compared with published measurements on 103 pairs, whatever face was measured, and the conduction offsets on 40, many of them derived from measured gaps. They were 0.91 and 0.93 eV off (root mean square). Half of the valence offsets were within 0.38 eV, but 19 missed by over 1 eV, and the worst by 3.9 eV. Sorted afterwards, those with a face that is said to be made neutral by a partly filled plane, or with a warning of a field, did no better than predicting no change, and those with a gap of over 6 eV were about 1.2 eV off. The work and the dipole are unchecked. About a fifth of the library was added after this comparison: most of its magnets, ordered alloys and semimetals, every crystal of over 24 atoms, and those with Pr, Nd or a noble gas.", "properties": {"valence offset": {"bar": "missed, with a mean error in a change of 0.92 eV, against a bar of 0.35 and 1.76 for predicting no change", "least_change_taken_as_resolved": "0.95 eV"}, "conduction offset": {"bar": "missed, with a mean error in a change of 0.70 eV, against a bar of 0.35 and 1.42 for predicting no change", "least_change_taken_as_resolved": "0.95 eV"}}}, "known_limit": "Our DFT code often warns that a k-mesh, which is shifted off Γ, lacks the crystal's symmetry. For 107 bulk crystals with that warning, the HSE06 gaps were within 0.1 eV of VASP's. Its effect on the slabs is untested.", "warnings": ["GeSb₂Te₄ is a small ordered cell, which stands for a crystal whose mixed atoms are usually disordered. Its gap and band edges may differ from a random one's by a few tenths of an eV.", "Nothing tests how far the two crystals would react in time, or whether this interface could be grown. Other faces, endings or oxygen contents can give very different values."], "caution": "Some of these results are doubtful; see the notes after them.", "substrate": {"formula": "GeSb2Te4", "space_group": "R-3m", "lattice_lengths_A": [4.26, 4.26, 41.25], "face": "(0001)", "cells_in_the_ending": 1, "outer_planes_before_relaxing": "Te, Sb at 1.7 Å", "on_the_relaxed_bare_face": "each element's outermost atom lies at a depth of 0.0 Å for Te, 1.7 Å for Sb and 5.4 Å for Ge", "hse06_gap_eV": 0.12, "r2scan_rvv10_gap_without_spin_orbit_coupling_eV": 0.31, "spin_orbit_coupling_included": true, "bare_ionisation_energy_eV": 4.57, "bare_electron_affinity_eV": 4.44}, "film": {"formula": "AgAlTe2", "space_group": "I-42d", "lattice_lengths_A": [6.338, 6.338, 12.03], "face": "(101)", "cells_in_the_ending": 1, "outer_planes_before_relaxing": "Ag, Te at 0.7 Å, Ag at 1.4 Å, Te at 2.2 Å", "on_the_relaxed_bare_face": "each element's outermost atom lies at a depth of 0.0 Å for Te, 0.8 Å for Ag and 2.4 Å for Al", "note": "The lattice lengths are the unstrained crystal's, and the bare levels the strained film's.", "hse06_gap_eV": 1.96, "r2scan_rvv10_gap_without_spin_orbit_coupling_eV": 1.71, "spin_orbit_coupling_included": true, "bare_ionisation_energy_eV": 5.39, "bare_electron_affinity_eV": 3.43}, "fit": "3 cells of AgAlTe₂(101) on 8 of GeSb₂Te₄(0001), with [11-1] along [10-10], in 125.7 Å² and 208 atoms; the film is strained by +0.2% and −2.9% in the plane and +1.6% along its normal", "values": {"valence_offset_eV": -0.56, "conduction_offset_eV": 1.28, "work_of_separation_J_per_m2": 0.22, "shortest_distance_across_A": 2.91, "interface_dipole_eV": 0.26, "alignment": "straddling (type I), with the lower conduction edge in GeSb₂Te₄ and the higher valence edge in GeSb₂Te₄"}, "standard_errors": {}, "definitions": {"valence_offset_eV": "The film's valence edge less the substrate's.", "conduction_offset_eV": "The film's conduction edge less the substrate's.", "work_of_separation_J_per_m2": "The energy to part the interface into two relaxed slabs, with the film still strained.", "shortest_distance_across_A": "The shortest distance between an atom of the substrate and one of the film.", "interface_dipole_eV": "How far joining raises the film's levels against the substrate's, from where a common vacuum level puts them."}, "search": ["the learned potential PET-MAD, with D3's dispersion, relaxed 32 placings of 2 pairs of endings, and has a work of separation of 0.23 J/m² for this one", "GeSb₂Te₄ ends, before relaxing and in one cell of its face, in Te, Sb at 1.7 Å", "AgAlTe₂ ends, before relaxing and in one cell of its face, in Ag, Te at 0.7 Å, Ag at 1.4 Å, Te at 2.2 Å"], "other_endings": ["in the same DFT with AgAlTe₂ ending in Te, Al at 0.6 Å, Te at 1.3 Å, Al at 2.0 Å, which ranks 0.04 J/m² behind: valence offset −1.00 eV, conduction offset +0.84 eV, dipole −0.06 eV and work of separation 0.20 J/m², with a bare ionisation energy of 5.51 eV for AgAlTe₂ and Te–Te nearest across (its joined cell's furthest atom, of Al, moved 0.84 Å)"], "bonding": "shortest distance across 2.91 Å (Ag–Te, the film's atom first); contacts within 1.17 times their covalent radii and 0.7 Å of both atoms' shortest: Ag–Te 2.4 per nm² at 2.91–3.13 Å", "structure": {"cell_A": [[0.0, 7.378, 0.0], [-17.039, 0.0, 0.0], [0.0, 0.0, 64.0]], "symbols": "Te Sb Te Ge Te Sb Te Te Sb Te Ge Te Sb Te Te Sb Te Ge Te Sb Te Te Sb Te Ge Te Sb Te Te Sb Te Ge Te Sb Te Te Sb Te Ge Te Sb Te Te Sb Te Ge Te Sb Te Te Sb Te Ge Te Sb Te Te Sb Te Ge Te Sb Te Te Sb Te Ge Te Sb Te Te Sb Te Ge Te Sb Te Te Sb Te Ge Te Sb Te Te Sb Te Ge Te Sb Te Te Sb Te Ge Te Sb Te Te Sb Te Ge Te Sb Te Te Sb Te Ge Te Sb Te Te Al Te Al Te Ag Te Ag Te Al Te Al Te Ag Te Ag Te Al Te Al Te Ag Te Ag Te Al Te Al Te Ag Te Ag Te Al Te Al Te Ag Te Ag Te Al Te Al Te Ag Te Ag Te Al Te Al Te Ag Te Ag Te Al Te Al Te Ag Te Ag Te Al Te Al Te Ag Te Ag Te Al Te Al Te Ag Te Ag Te Al Te Al Te Ag Te Ag Te Al Te Al Te Ag Te Ag", "substrate_atoms": 112, "positions_from_the_learned_potential_A": [[-12.78, 2.46, 7.65], [-10.64, 1.23, 9.35], [-12.78, 0.0, 11.36], [-12.78, 2.46, 13.02], [-10.65, 1.23, 14.71], [-10.65, 3.69, 16.72], [-12.78, 2.46, 18.42], [-10.65, 1.23, 21.37], [-12.78, 0.0, 23.07], [-12.78, 2.46, 25.08], [-10.65, 1.23, 26.77], [-10.66, 3.69, 28.44], [-12.75, 2.47, 30.47], [-10.54, 1.24, 32.08], [-14.91, 6.15, 7.65], [-12.77, 4.92, 9.35], [-14.91, 3.69, 11.36], [-14.91, 6.15, 13.02], [-12.78, 4.92, 14.71], [-12.78, 7.38, 16.72], [-14.91, 6.15, 18.42], [-12.78, 4.92, 21.37], [-14.91, 3.69, 23.07], [-14.91, 6.15, 25.08], [-12.78, 4.92, 26.77], [-12.81, 0.02, 28.41], [-14.9, 6.09, 30.42], [-12.78, 4.94, 32.18], [-8.52, 2.46, 7.65], [-6.38, 1.23, 9.35], [-8.52, 0.0, 11.36], [-8.52, 2.46, 13.02], [-6.39, 1.23, 14.71], [-6.39, 3.69, 16.72], [-8.52, 2.46, 18.42], [-6.39, 1.23, 21.37], [-8.52, 0.0, 23.07], [-8.52, 2.46, 25.08], [-6.39, 1.23, 26.77], [-6.38, 3.71, 28.39], [-8.5, 2.45, 30.39], [-6.4, 1.2, 32.16], [-10.65, 6.15, 7.65], [-8.51, 4.92, 9.35], [-10.65, 3.69, 11.36], [-10.65, 6.15, 13.02], [-8.52, 4.92, 14.71], [-8.52, 7.38, 16.72], [-10.65, 6.15, 18.42], [-8.52, 4.92, 21.37], [-10.65, 3.69, 23.07], [-10.65, 6.15, 25.08], [-8.52, 4.92, 26.77], [-8.5, 0.0, 28.44], [-10.67, 6.15, 30.42], [-8.64, 4.94, 32.16], [-4.26, 2.46, 7.65], [-2.12, 1.23, 9.35], [-4.26, 0.0, 11.36], [-4.26, 2.46, 13.02], [-2.13, 1.23, 14.71], [-2.13, 3.69, 16.72], [-4.26, 2.46, 18.42], [-2.13, 1.23, 21.37], [-4.26, 0.0, 23.07], [-4.26, 2.46, 25.08], [-2.13, 1.23, 26.77], [-2.15, 3.7, 28.43], [-4.25, 2.41, 30.44], [-2.14, 1.28, 32.16], [-6.39, 6.15, 7.65], [-4.25, 4.92, 9.35], [-6.39, 3.69, 11.36], [-6.39, 6.15, 13.02], [-4.26, 4.92, 14.71], [-4.26, 7.38, 16.72], [-6.39, 6.15, 18.42], [-4.26, 4.92, 21.37], [-6.39, 3.69, 23.07], [-6.39, 6.15, 25.08], [-4.26, 4.92, 26.77], [-4.27, 0.03, 28.51], [-6.4, 6.17, 30.49], [-4.21, 5.02, 32.23], [-17.04, 2.46, 7.65], [-14.9, 1.23, 9.35], [-17.04, 0.0, 11.36], [-17.04, 2.46, 13.02], [-14.91, 1.23, 14.71], [-14.91, 3.69, 16.72], [-17.04, 2.46, 18.42], [-14.91, 1.23, 21.37], [-17.04, 0.0, 23.07], [-17.04, 2.46, 25.08], [-14.91, 1.23, 26.77], [-14.9, 3.69, 28.44], [-0.03, 2.43, 30.4], [-15.0, 1.23, 32.14], [-2.13, 6.15, 7.65], [-17.03, 4.92, 9.35], [-2.13, 3.69, 11.36], [-2.13, 6.15, 13.02], [-0.0, 4.92, 14.71], [-0.0, 7.38, 16.72], [-2.13, 6.15, 18.42], [-0.0, 4.92, 21.37], [-2.13, 3.69, 23.07], [-2.13, 6.15, 25.08], [-0.0, 4.92, 26.77], [-17.04, 7.36, 28.39], [-2.11, 6.14, 30.48], [-17.0, 4.81, 32.1], [-15.42, 6.6, 56.35], [-0.14, 0.53, 55.07], [-5.8, 0.59, 55.44], [-2.31, 4.12, 54.44], [-1.86, 6.63, 53.66], [-4.3, 0.51, 53.12], [-14.72, 5.49, 52.28], [-0.04, 6.72, 51.57], [-5.27, 6.86, 50.72], [-1.85, 3.13, 50.15], [-1.43, 5.6, 49.43], [-3.6, 6.87, 48.71], [-2.99, 1.95, 48.11], [-16.69, 5.66, 47.31], [-15.98, 0.85, 46.57], [-1.34, 2.03, 45.88], [-0.83, 4.62, 45.03], [-3.09, 5.8, 44.45], [-2.66, 0.89, 43.73], [-4.83, 2.17, 43.02], [-15.58, 7.08, 42.41], [-0.88, 0.95, 41.61], [-5.85, 1.06, 40.87], [-2.57, 4.71, 40.18], [-2.11, 7.3, 39.36], [-4.35, 1.07, 38.7], [-15.33, 6.07, 38.07], [-0.5, 7.34, 37.32], [-5.53, 7.3, 36.64], [-13.43, 6.66, 36.25], [-0.99, 6.43, 35.0], [-3.72, 6.36, 34.75], [-4.07, 4.14, 56.35], [-5.82, 5.44, 55.07], [-11.48, 5.51, 55.44], [-7.99, 1.67, 54.44], [-7.54, 4.17, 53.66], [-9.98, 5.43, 53.12], [-3.36, 3.03, 52.28], [-5.72, 4.26, 51.57], [-10.95, 4.4, 50.72], [-7.53, 0.67, 50.15], [-7.11, 3.14, 49.43], [-9.28, 4.41, 48.71], [-8.67, 6.87, 48.11], [-5.33, 3.2, 47.31], [-4.62, 5.77, 46.57], [-7.02, 6.95, 45.88], [-6.51, 2.16, 45.03], [-8.77, 3.34, 44.45], [-8.34, 5.81, 43.73], [-10.51, 7.08, 43.02], [-4.22, 4.62, 42.41], [-6.56, 5.87, 41.61], [-11.53, 5.98, 40.87], [-8.25, 2.25, 40.18], [-7.75, 4.84, 39.32], [-10.01, 6.0, 38.73], [-3.9, 3.57, 38.07], [-6.1, 4.81, 37.28], [-11.23, 4.88, 36.69], [-2.06, 4.28, 36.2], [-6.46, 3.72, 34.98], [-9.06, 4.29, 35.18], [-9.74, 1.68, 56.35], [-11.5, 2.98, 55.07], [-0.12, 3.05, 55.44], [-13.67, 6.58, 54.44], [-13.22, 1.71, 53.66], [-15.66, 2.97, 53.12], [-9.04, 0.57, 52.28], [-11.4, 1.8, 51.57], [-16.63, 1.94, 50.72], [-13.21, 5.59, 50.15], [-12.79, 0.68, 49.43], [-14.96, 1.95, 48.71], [-14.35, 4.41, 48.11], [-11.01, 0.74, 47.31], [-10.3, 3.31, 46.57], [-12.7, 4.49, 45.88], [-12.19, 7.08, 45.03], [-14.45, 0.88, 44.45], [-14.02, 3.35, 43.73], [-16.19, 4.62, 43.02], [-9.9, 2.16, 42.41], [-12.24, 3.41, 41.61], [-0.17, 3.52, 40.87], [-13.93, 7.17, 40.18], [-13.45, 2.4, 39.34], [-15.7, 3.57, 38.73], [-9.62, 1.12, 38.08], [-11.82, 2.38, 37.3], [-16.97, 2.46, 36.73], [-7.73, 1.72, 36.25], [-12.35, 1.4, 35.01], [-15.02, 1.73, 35.02]], "relaxed_positions_A": [[-12.78, 2.46, 7.65], [-10.64, 1.23, 9.35], [-12.78, 0.0, 11.36], [-12.78, 2.46, 13.02], [-10.65, 1.23, 14.71], [-10.65, 3.69, 16.72], [-12.78, 2.46, 18.42], [-10.65, 1.23, 21.37], [-12.78, 0.0, 23.07], [-12.78, 2.46, 25.08], [-10.65, 1.23, 26.77], [-10.66, 3.68, 28.46], [-12.76, 2.48, 30.48], [-10.54, 1.25, 32.08], [-14.91, 6.15, 7.65], [-12.77, 4.92, 9.35], [-14.91, 3.69, 11.36], [-14.91, 6.15, 13.02], [-12.78, 4.92, 14.71], [-12.78, 7.38, 16.72], [-14.91, 6.15, 18.42], [-12.78, 4.92, 21.37], [-14.91, 3.69, 23.07], [-14.91, 6.15, 25.08], [-12.78, 4.92, 26.77], [-12.8, 0.03, 28.42], [-14.9, 6.1, 30.43], [-12.78, 4.95, 32.18], [-8.52, 2.46, 7.65], [-6.38, 1.23, 9.35], [-8.52, 0.0, 11.36], [-8.52, 2.46, 13.02], [-6.39, 1.23, 14.71], [-6.39, 3.69, 16.72], [-8.52, 2.46, 18.42], [-6.39, 1.23, 21.37], [-8.52, 0.0, 23.07], [-8.52, 2.46, 25.08], [-6.39, 1.23, 26.77], [-6.37, 3.72, 28.4], [-8.5, 2.45, 30.4], [-6.4, 1.21, 32.16], [-10.65, 6.15, 7.65], [-8.51, 4.92, 9.35], [-10.65, 3.69, 11.36], [-10.65, 6.15, 13.02], [-8.52, 4.92, 14.71], [-8.52, 7.38, 16.72], [-10.65, 6.15, 18.42], [-8.52, 4.92, 21.37], [-10.65, 3.69, 23.07], [-10.65, 6.15, 25.08], [-8.52, 4.92, 26.77], [-8.5, 0.0, 28.46], [-10.66, 6.15, 30.43], [-8.64, 4.95, 32.17], [-4.26, 2.46, 7.65], [-2.12, 1.23, 9.35], [-4.26, 0.0, 11.36], [-4.26, 2.46, 13.02], [-2.13, 1.23, 14.71], [-2.13, 3.69, 16.72], [-4.26, 2.46, 18.42], [-2.13, 1.23, 21.37], [-4.26, 0.0, 23.07], [-4.26, 2.46, 25.08], [-2.13, 1.23, 26.77], [-2.16, 3.71, 28.44], [-4.25, 2.41, 30.45], [-2.14, 1.28, 32.16], [-6.39, 6.15, 7.65], [-4.25, 4.92, 9.35], [-6.39, 3.69, 11.36], [-6.39, 6.15, 13.02], [-4.26, 4.92, 14.71], [-4.26, 7.38, 16.72], [-6.39, 6.15, 18.42], [-4.26, 4.92, 21.37], [-6.39, 3.69, 23.07], [-6.39, 6.15, 25.08], [-4.26, 4.92, 26.77], [-4.27, 0.03, 28.52], [-6.39, 6.17, 30.51], [-4.21, 5.03, 32.25], [-17.04, 2.46, 7.65], [-14.9, 1.23, 9.35], [-17.04, 0.0, 11.36], [-17.04, 2.46, 13.02], [-14.91, 1.23, 14.71], [-14.91, 3.69, 16.72], [-17.04, 2.46, 18.42], [-14.91, 1.23, 21.37], [-17.04, 0.0, 23.07], [-17.04, 2.46, 25.08], [-14.91, 1.23, 26.77], [-14.9, 3.69, 28.45], [-0.02, 2.44, 30.4], [-15.0, 1.24, 32.15], [-2.13, 6.15, 7.65], [-17.03, 4.92, 9.35], [-2.13, 3.69, 11.36], [-2.13, 6.15, 13.02], [0.0, 4.92, 14.71], [0.0, 7.38, 16.72], [-2.13, 6.15, 18.42], [0.0, 4.92, 21.37], [-2.13, 3.69, 23.07], [-2.13, 6.15, 25.08], [0.0, 4.92, 26.77], [-17.03, 7.35, 28.41], [-2.11, 6.14, 30.51], [-16.99, 4.82, 32.1], [-15.42, 6.6, 56.36], [-0.14, 0.53, 55.08], [-5.8, 0.6, 55.45], [-2.31, 4.13, 54.46], [-1.86, 6.63, 53.68], [-4.29, 0.51, 53.13], [-14.71, 5.49, 52.3], [-0.04, 6.73, 51.59], [-5.27, 6.87, 50.74], [-1.85, 3.13, 50.16], [-1.42, 5.6, 49.44], [-3.59, 6.87, 48.73], [-2.98, 1.95, 48.12], [-16.68, 5.66, 47.32], [-15.97, 0.85, 46.58], [-1.33, 2.04, 45.9], [-0.82, 4.62, 45.04], [-3.08, 5.8, 44.46], [-2.66, 0.89, 43.74], [-4.82, 2.17, 43.03], [-15.58, 7.08, 42.42], [-0.88, 0.95, 41.63], [-5.84, 1.06, 40.89], [-2.57, 4.71, 40.2], [-2.11, 7.3, 39.38], [-4.35, 1.07, 38.71], [-15.32, 6.09, 38.08], [-0.49, 7.34, 37.34], [-5.52, 7.29, 36.66], [-13.43, 6.63, 36.26], [-1.01, 6.43, 35.01], [-3.71, 6.34, 34.81], [-4.06, 4.14, 56.36], [-5.82, 5.45, 55.08], [-11.48, 5.52, 55.45], [-7.99, 1.67, 54.46], [-7.54, 4.17, 53.68], [-9.97, 5.43, 53.13], [-3.35, 3.03, 52.3], [-5.72, 4.27, 51.59], [-10.95, 4.41, 50.74], [-7.53, 0.67, 50.16], [-7.1, 3.14, 49.44], [-9.27, 4.41, 48.73], [-8.66, 6.87, 48.12], [-5.32, 3.2, 47.32], [-4.61, 5.77, 46.58], [-7.01, 6.96, 45.9], [-6.5, 2.16, 45.04], [-8.76, 3.34, 44.46], [-8.34, 5.81, 43.74], [-10.5, 7.09, 43.03], [-4.22, 4.62, 42.42], [-6.56, 5.87, 41.63], [-11.52, 5.98, 40.89], [-8.25, 2.25, 40.2], [-7.74, 4.83, 39.33], [-10.0, 6.01, 38.74], [-3.9, 3.58, 38.09], [-6.1, 4.81, 37.29], [-11.22, 4.87, 36.7], [-2.06, 4.25, 36.22], [-6.48, 3.71, 34.98], [-9.07, 4.3, 35.21], [-9.74, 1.68, 56.36], [-11.5, 2.99, 55.08], [-0.12, 3.06, 55.45], [-13.67, 6.59, 54.46], [-13.22, 1.71, 53.68], [-15.65, 2.97, 53.13], [-9.03, 0.57, 52.3], [-11.4, 1.81, 51.59], [-16.63, 1.95, 50.74], [-13.21, 5.59, 50.16], [-12.78, 0.68, 49.44], [-14.95, 1.95, 48.73], [-14.34, 4.41, 48.12], [-11.0, 0.74, 47.32], [-10.29, 3.31, 46.58], [-12.69, 4.5, 45.9], [-12.18, 7.08, 45.04], [-14.44, 0.88, 44.46], [-14.02, 3.35, 43.74], [-16.18, 4.63, 43.03], [-9.9, 2.16, 42.42], [-12.24, 3.41, 41.63], [-0.17, 3.52, 40.89], [-13.93, 7.17, 40.2], [-13.45, 2.4, 39.36], [-15.69, 3.59, 38.74], [-9.61, 1.13, 38.09], [-11.82, 2.38, 37.33], [-16.95, 2.46, 36.73], [-7.73, 1.69, 36.26], [-12.36, 1.39, 35.03], [-15.0, 1.72, 35.04]], "largest_force_eV_per_A": 0.016}, "notes_on_the_results": {"warnings": ["Spin–orbit coupling may close or invert GeSb₂Te₄'s gap, so its edges may be out by a few tenths of an eV.", "Alone, the slab of AgAlTe₂ has rearranged, moving an atom of Ag by 1.3 Å. Its bare levels are that slab's, and the work is measured against it.", "The comparison with measurements had no search of the whole zone, and took every spin–orbit shift from r²SCAN, so it doesn't test how the edges of GeSb₂Te₄ are found here."]}, "run_times": ["structure search with the learned potential PET-MAD and D3 (208 atoms): 347 s on 16 vCPUs (AMD EPYC).", "r²SCAN+rVV10 potentials and edges of a bulk crystal in our DFT code, 2 runs (7 to 8 atoms): 5 to 18 s each on 16 vCPUs (AMD EPYC, Intel Xeon).", "HSE06 band edges of a bulk crystal in our DFT code, 2 runs (7 to 8 atoms): 17 to 31 s each on 16 vCPUs (AMD EPYC).", "r²SCAN+rVV10 relaxation of a slab in our DFT code, 5 runs (96 to 208 atoms): 73 to 819 s each on 16 vCPUs (AMD EPYC, Intel Xeon).", "r²SCAN+rVV10 single point of a slab in our DFT code, 2 runs (208 atoms): 333 to 423 s each on 60 vCPUs (Intel Xeon).", "r²SCAN+rVV10 single point of a slab in our DFT code, 3 runs (96 to 112 atoms): 77 to 180 s each on 16 vCPUs (AMD EPYC).", "HSE06 band edges of GeSb₂Te₄, at listed points and over the zone, in our DFT code (7 atoms): 35 s on 16 vCPUs (Intel Xeon).", "HSE06 band edges of GeSb₂Te₄ over the zone, without and with spin–orbit coupling, each started from r²SCAN, in our DFT code (7 atoms): 131 s on 16 vCPUs (Intel Xeon).", "HSE06 band edges of AgAlTe₂, at listed points and over the zone, in our DFT code (8 atoms): 18 s on 16 vCPUs (AMD EPYC)."]}